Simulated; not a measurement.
{"series": "The Σ11 (441)/(-2-25)[1-10] asymmetric tilt boundary in CsCl type crystals", "what_changes": "the crystal", "about": "These values are gathered from the members' own records, and the series may have further members that aren't given here. A pair of members is compared in the methods that have both. The methods disagree on it if two put it in opposite orders, each by more than any stated margin, and it's otherwise too close to tell if one is within that margin. Signs are counted likewise. A percentage is null where the mean size is within the margin. Agreement between methods doesn't show that they're right.", "quantities": [{"quantity": "the boundary's energy, in J/m²", "methods_and_checks": [{"for": ["CoAl"], "about": "DFT at 0 K in the DFT code, on the lowest form that a search with potentials found, but for any that was set aside. The boundary has the crystal's own composition. The parted faces keep the boundary's repeat, with no larger reconstruction, and may keep part of the boundary. A larger repeat or a further search may find a weaker cut. Our energies of conducting compounds' boundaries have no lab check, as we found no usable measurement."}, {"for": ["IrAl", "NiAl", "RhAl", "RuAl"], "about": "DFT at 0 K in the DFT code, on the lowest form that a search with potentials found, but for any that was set aside. r²SCAN relaxed it, and PBEsol and RPBE are single points, scaled to their own bulk volumes. The boundary has the crystal's own composition. The parted faces keep the boundary's repeat, with no larger reconstruction, and may keep part of the boundary. A larger repeat or a further search may find a weaker cut. Our energies of conducting compounds' boundaries have no lab check, as we found no usable measurement."}], "members": [{"member": "CoAl"}, {"member": "IrAl", "r²SCAN": 1.509, "PBEsol": 1.443, "RPBE": 1.258}, {"member": "NiAl", "r²SCAN": 1.075, "PBEsol": 0.991, "RPBE": 0.882}, {"member": "RhAl", "r²SCAN": 1.636, "PBEsol": 1.564, "RPBE": 1.372}, {"member": "RuAl", "r²SCAN": 1.722, "PBEsol": 1.751, "RPBE": 1.559}]}, {"quantity": "the work of separation, in J/m²", "methods_and_checks": [{"for": ["CoAl"], "about": "DFT at 0 K in the DFT code, on the lowest form that a search with potentials found, but for any that was set aside. The boundary has the crystal's own composition. The parted faces keep the boundary's repeat, with no larger reconstruction, and may keep part of the boundary. A larger repeat or a further search may find a weaker cut. Our energies of conducting compounds' boundaries have no lab check, as we found no usable measurement."}, {"for": ["IrAl", "NiAl", "RhAl", "RuAl"], "about": "DFT at 0 K in the DFT code, on the lowest form that a search with potentials found, but for any that was set aside. r²SCAN relaxed it, and PBEsol and RPBE are single points, scaled to their own bulk volumes. The boundary has the crystal's own composition. The parted faces keep the boundary's repeat, with no larger reconstruction, and may keep part of the boundary. A larger repeat or a further search may find a weaker cut. Our energies of conducting compounds' boundaries have no lab check, as we found no usable measurement."}], "members": [{"member": "CoAl"}, {"member": "IrAl", "r²SCAN": 3.29, "PBEsol": 3.49, "RPBE": 2.71}, {"member": "NiAl", "r²SCAN": 3.16, "PBEsol": 3.31, "RPBE": 2.56}, {"member": "RhAl", "r²SCAN": 2.95, "PBEsol": 3.19, "RPBE": 2.4}, {"member": "RuAl", "r²SCAN": 3.74, "PBEsol": 3.97, "RPBE": 3.14}]}, {"quantity": "the excess volume, in Å³/Å²", "methods_and_checks": [{"for": ["CoAl"], "about": "DFT at 0 K in the DFT code, on the lowest form that a search with potentials found, but for any that was set aside. The boundary has the crystal's own composition. The parted faces keep the boundary's repeat, with no larger reconstruction, and may keep part of the boundary. A larger repeat or a further search may find a weaker cut. Our energies of conducting compounds' boundaries have no lab check, as we found no usable measurement."}, {"for": ["IrAl", "NiAl", "RhAl", "RuAl"], "about": "DFT at 0 K in the DFT code, on the lowest form that a search with potentials found, but for any that was set aside. r²SCAN relaxed it, and PBEsol and RPBE are single points, scaled to their own bulk volumes. The boundary has the crystal's own composition. The parted faces keep the boundary's repeat, with no larger reconstruction, and may keep part of the boundary. A larger repeat or a further search may find a weaker cut. Our energies of conducting compounds' boundaries have no lab check, as we found no usable measurement."}], "members": [{"member": "CoAl"}, {"member": "IrAl", "r²SCAN": 0.6}, {"member": "NiAl", "r²SCAN": 0.36}, {"member": "RhAl", "r²SCAN": 0.55}, {"member": "RuAl", "r²SCAN": 0.26}]}]}